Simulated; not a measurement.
{"material": "C2/m CuAl(001) on R-3m Bi₂Te₃(0001)", "family": "metals on semiconductors and insulators", "design": {"substrate": "Bi2Te3", "film": "CuAl", "fit": 1}, "method": "One abrupt interface between two stoichiometric slabs in vacuum, at 0 K, with the film strained to the substrate. Indices are on the axes of each space group's standard setting. Each crystal was relaxed beforehand in r²SCAN+rVV10 in VASP. The learned potential PET-MAD ranked its faces and endings, and with D3 chose the arrangement, and but for magnetic metals and some other magnets set the film's thinning and inner displacements and each slab's far face, which DFT holds as they are. r²SCAN+rVV10 in our DFT code (PAW, 480 eV, dipole correction) relaxed up to 6 Å on each side of the interface, and the same atoms of each slab alone, for up to three pairs of endings. The values are those of the pair with the highest work of separation less the cost of its two cuts, which is the potential's. Band edges are those of the unstrained bulk crystals in HSE06, plus any spin–orbit shift, lined up by the atoms' potentials in each slab's middle, and followed to the interface along any field there. The spin–orbit shifts of Bi₂Te₃ are HSE06's own, on that build. They're how far the whole zone's edges move, against the mean potential, when the coupling is turned on.", "check_against_measurements": {"summary": "The barriers were compared with published measurements on 249 pairs, whatever face was measured and with a pair's two barriers related by its measured gap, and were 0.45 eV off for electrons and 0.53 for holes (root mean square), with the largest misses on wide gaps. Their differences between two substrates under one metal beat predicting none, though for electrons only narrowly without the gaps of over 5 eV, but those between two metals on one substrate didn't: they were 0.44 eV off against 0.38, though 70% of those measured at 0.2 eV or more had the right sign. The works were compared with those of 62 pairs, mostly from liquid drops on ceramics or glass and then raised by 28% (the median by which the solid metals' calculated surface energies exceed their liquids' measured surface tensions), and were 0.76 J/m² too high on average, most of all on nitrides, SiC and diamond, and their differences were worse than predicting none (1.04 against 0.54 J/m²). The dipole is unchecked. Where two metals' barriers were calculated to differ by 0.65 eV or more, the measured difference was typically a third of that, so a ranking of metals is the calculation's, and may not hold in real contacts. The 25 electron barriers that were calculated at 0.6 eV or less, with 1.5 eV or more for holes, were 0.5 eV too low on average. About a fifth of the library was added after this comparison: most of its magnets, ordered alloys and semimetals, every crystal of over 24 atoms, and those with Pr, Nd or a noble gas. Eleven electron barriers with those metals, seven of them Cr's, were then 0.77 eV off, or 0.43 without Cr on BN, which was 2.2 eV too low. Three more were stopped unfinished.", "properties": {"electron barrier": {"bar": "missed, with an error in a change of substrate of 0.63 eV, against a bar of 0.40 and 1.31 for predicting no change", "least_change_taken_as_resolved": "0.65 eV"}, "hole barrier": {"bar": "missed, with an error in a change of substrate of 0.80 eV, against a bar of 0.40 and 1.71 for predicting no change", "least_change_taken_as_resolved": "0.8 eV"}}, "failed": {"a barrier's change between two metals on one substrate": "an error of 0.44 eV, against a bar of 0.40 and 0.38 for predicting no change", "work of separation": "an error in a change of 1.04 J/m², against a bar of 0.45 and 0.54 for predicting no change"}}, "known_limit": "Against measurements of liquid metals on crystals with a gap, this method's works of separation did worse than predicting no change. They are those of ideal, clean faces, and can be many times the measured ones, above all on diamond, SiC and nitrides. Our DFT code often warns that a k-mesh, which is shifted off Γ, lacks the crystal's symmetry. For 107 bulk crystals with that warning, the HSE06 gaps were within 0.1 eV of VASP's. Its effect on the slabs is untested.", "warnings": ["Nothing tests how far the two crystals would react in time, or whether this interface could be grown. Other faces, endings or oxygen contents can give very different values."], "caution": "Some of these results are doubtful; see the notes after them.", "substrate": {"formula": "Bi2Te3", "space_group": "R-3m", "lattice_lengths_A": [4.393, 4.393, 31.582], "face": "(0001)", "cells_in_the_ending": 1, "outer_planes_before_relaxing": "Te, Bi at 1.7 Å", "on_the_relaxed_bare_face": "each element's outermost atom lies at a depth of 0.0 Å for Te and 1.7 Å for Bi", "hse06_gap_eV": 0.08, "r2scan_rvv10_gap_without_spin_orbit_coupling_eV": 0.72, "spin_orbit_coupling_included": true, "bare_ionisation_energy_eV": 5.29, "bare_electron_affinity_eV": 5.21}, "film": {"formula": "CuAl", "space_group": "C2/m", "lattice_lengths_A": [11.932, 4.062, 6.834], "face": "(001)", "cells_in_the_ending": 1, "outer_planes_before_relaxing": "Cu₂, Al₂ at 1.4 Å, Al at 1.7 Å, Cu₂ at 3.0 Å", "on_the_relaxed_bare_face": "each element's outermost atom lies at a depth of 0.0 Å for Cu and 1.2 Å for Al", "note": "The lattice lengths are the unstrained crystal's, and the bare levels the strained film's.", "bare_work_function_eV": 4.41}, "fit": "5 cells of CuAl(001) on 7 of Bi₂Te₃(0001), with [1-50] along [41-50], in 117.0 Å² and 255 atoms; the film is strained by −0.9% and −2.6% in the plane and +1.6% along its normal", "values": {"electron_barrier_eV": null, "hole_barrier_eV": null, "work_of_separation_J_per_m2": 0.98, "shortest_distance_across_A": 2.51, "interface_dipole_eV": null}, "standard_errors": {"electron_barrier_eV": null, "hole_barrier_eV": null, "interface_dipole_eV": null}, "definitions": {"electron_barrier_eV": "The substrate's conduction edge less the Fermi level.", "hole_barrier_eV": "The Fermi level less the substrate's valence edge.", "work_of_separation_J_per_m2": "The energy to part the interface into two relaxed slabs, with the film still strained.", "shortest_distance_across_A": "The shortest distance between an atom of the substrate and one of the film.", "interface_dipole_eV": "How far joining raises the film's levels against the substrate's, from where a common vacuum level puts them.", "standard_errors": "Rough allowances for tied endings, a field in a slab, charge in r²SCAN's bands or a semimetal's gap on the k-mesh. They aren't statistical, and leave out the method's own error."}, "search": ["the learned potential PET-MAD, with D3's dispersion, relaxed 64 placings of 3 pairs of endings, and has a work of separation of 1.12 J/m² for this one", "Bi₂Te₃ ends, before relaxing and in one cell of its face, in Te, Bi at 1.7 Å", "CuAl ends, before relaxing and in one cell of its face, in Cu₂, Al₂ at 1.4 Å, Al at 1.7 Å, Cu₂ at 3.0 Å"], "other_endings": null, "bonding": "shortest distance across 2.51 Å (Cu–Te, the film's atom first); contacts within 1.17 times their covalent radii and 0.7 Å of both atoms' shortest: Cu–Te 8.5 per nm² at 2.51–2.89 Å, Al–Te 0.9 per nm² at 2.89 Å", "structure": {"cell_A": [[-2.197, 11.414, 0.0], [-8.786, -7.609, 0.0], [0.0, 0.0, 60.48]], "symbols": "Te Bi Te Bi Te Te Bi Te Bi Te Te Bi Te Bi Te Te Bi Te Bi Te Te Bi Te Bi Te Te Bi Te Bi Te Te Bi Te Bi Te Te Bi Te Bi Te Te Bi Te Bi Te Te Bi Te Bi Te Te Bi Te Bi Te Te Bi Te Bi Te Te Bi Te Bi Te Te Bi Te Bi Te Te Bi Te Bi Te Te Bi Te Bi Te Te Bi Te Bi Te Te Bi Te Bi Te Te Bi Te Bi Te Te Bi Te Bi Te Te Bi Te Bi Te Al Cu Al Cu Cu Al Al Al Cu Cu Al Cu Al Cu Cu Al Al Al Cu Cu Al Cu Al Cu Cu Al Al Al Cu Cu Al Cu Al Cu Cu Al Al Al Cu Cu Al Cu Al Cu Cu Al Al Al Cu Cu Al Cu Al Cu Cu Al Al Al Cu Cu Al Cu Al Cu Cu Al Al Al Cu Cu Al Cu Al Cu Cu Al Al Al Cu Cu Al Cu Al Cu Cu Al Al Al Cu Cu Al Cu Al Cu Cu Al Al Al Cu Cu Al Cu Al Cu Cu Al Al Al Cu Cu Al Cu Al Cu Cu Al Al Al Cu Cu Al Cu Al Cu Cu Al Al Al Cu Cu Al Cu Al Cu Cu Al Al Al Cu Cu Al Cu Al Cu Cu Al Al Al Cu Cu", "substrate_atoms": 105, "positions_from_the_learned_potential_A": [[-6.58, -3.8, 7.03], [-4.39, -2.53, 8.74], [-6.59, -1.26, 10.8], [-6.59, -3.8, 12.84], [-4.39, -2.54, 14.56], [-6.59, -1.27, 17.57], [-4.39, -0.0, 19.29], [-4.39, -2.54, 21.33], [-6.59, -1.27, 23.37], [-4.39, -0.0, 25.09], [-4.39, -2.54, 28.1], [-6.59, -1.27, 29.82], [-6.62, -3.76, 31.92], [-4.39, -2.56, 33.8], [-6.63, -1.29, 35.5], [-8.78, 0.0, 7.03], [-6.58, 1.27, 8.74], [-8.78, 2.54, 10.8], [-8.79, 0.0, 12.84], [-6.59, 1.27, 14.56], [-8.79, 2.54, 17.57], [-6.59, 3.8, 19.29], [-6.59, 1.27, 21.33], [-8.79, 2.54, 23.37], [-6.59, 3.8, 25.09], [-6.59, 1.27, 28.1], [-8.79, 2.54, 29.82], [-8.8, -0.05, 31.91], [-6.63, 1.25, 33.8], [-8.83, 2.53, 35.53], [-4.39, 0.0, 7.03], [-2.19, 1.27, 8.74], [-4.39, 2.54, 10.8], [-4.39, 0.0, 12.84], [-2.2, 1.27, 14.56], [-4.39, 2.54, 17.57], [-2.2, 3.8, 19.29], [-2.2, 1.27, 21.33], [-4.39, 2.54, 23.37], [-2.2, 3.8, 25.09], [-2.2, 1.27, 28.1], [-4.39, 2.54, 29.82], [-4.29, 0.03, 32.0], [-2.08, 1.35, 33.94], [-4.4, 2.56, 35.56], [-6.58, 3.81, 7.03], [-4.39, 5.08, 8.74], [-6.59, 6.34, 10.8], [-6.59, 3.8, 12.84], [-4.39, 5.07, 14.56], [-6.59, 6.34, 17.57], [-4.39, 7.61, 19.29], [-4.39, 5.07, 21.33], [-6.59, 6.34, 23.37], [-4.39, 7.61, 25.09], [-4.39, 5.07, 28.1], [-6.59, 6.34, 29.82], [-6.6, 3.88, 31.95], [-4.38, 5.1, 33.79], [-6.59, 6.24, 35.6], [-10.98, 3.81, 7.03], [-8.78, 5.08, 8.74], [-8.78, -5.07, 10.8], [-8.79, -7.61, 12.84], [-8.79, 5.07, 14.56], [-8.79, -5.07, 17.57], [-6.59, -3.8, 19.29], [-8.79, 5.07, 21.33], [-8.79, -5.07, 23.37], [-6.59, -3.8, 25.09], [-8.79, 5.07, 28.1], [-8.79, -5.07, 29.82], [-2.2, 11.33, 31.9], [-8.96, 5.16, 33.97], [-8.49, -4.85, 36.15], [-2.19, 3.81, 7.03], [-8.78, -2.53, 8.74], [-2.19, 6.34, 10.8], [-2.2, 3.8, 12.84], [-8.79, -2.54, 14.56], [-2.2, 6.34, 17.57], [-8.79, -0.0, 19.29], [-8.79, -2.54, 21.33], [-2.2, 6.34, 23.37], [-8.79, -0.0, 25.09], [-8.79, -2.54, 28.1], [-2.2, 6.34, 29.82], [-2.22, 3.8, 31.82], [-8.97, -2.57, 34.04], [-2.24, 6.26, 36.0], [-4.39, 7.61, 7.03], [-2.19, 8.88, 8.74], [-2.19, -1.26, 10.8], [-4.39, 7.61, 12.84], [-2.2, 8.88, 14.56], [-2.2, -1.27, 17.57], [-0.0, -0.0, 19.29], [-2.2, 8.88, 21.33], [-2.2, -1.27, 23.37], [-0.0, -0.0, 25.09], [-2.2, 8.88, 28.1], [-2.2, -1.27, 29.82], [-4.42, 7.59, 31.85], [-2.23, 8.8, 33.94], [-2.16, -1.19, 35.58], [-5.41, 3.18, 53.45], [-7.78, 3.79, 53.44], [-4.43, 6.69, 53.33], [-6.16, 5.19, 52.25], [-3.7, 4.66, 52.21], [-7.85, 3.73, 50.9], [-5.05, 3.49, 50.66], [-4.9, 6.28, 50.42], [-6.43, 2.3, 49.16], [-6.57, 4.85, 49.14], [-2.57, 5.64, 47.86], [-4.95, 6.24, 47.84], [-4.69, 3.8, 47.83], [-6.4, 2.32, 46.55], [-6.54, 4.88, 46.48], [-4.98, 6.21, 45.22], [-7.91, 3.68, 44.99], [-5.12, 3.44, 44.77], [-3.57, 4.77, 43.5], [-3.7, 7.33, 43.43], [-5.42, 5.84, 42.16], [-5.15, 3.4, 42.16], [-7.54, 4.0, 42.13], [-3.55, 4.79, 40.89], [-3.68, 7.34, 40.86], [-5.18, 3.38, 39.49], [-4.93, 6.22, 39.21], [-7.92, 3.67, 39.15], [-6.38, 4.95, 37.87], [-3.79, 4.54, 37.73], [-2.34, 8.5, 53.45], [-4.71, 9.11, 53.44], [-10.14, 4.41, 53.33], [-3.09, 10.52, 52.25], [-9.41, 2.38, 52.21], [-4.78, 9.06, 50.9], [-1.98, 8.82, 50.66], [-10.62, 4.0, 50.42], [-3.36, 7.62, 49.16], [-3.49, 10.17, 49.14], [-8.28, 3.36, 47.86], [-10.66, 3.96, 47.84], [-10.41, 1.52, 47.83], [-3.33, 7.64, 46.55], [-3.46, 10.2, 46.48], [-10.69, 3.92, 45.22], [-4.83, 9.01, 44.99], [-2.05, 8.77, 44.77], [-9.28, 2.49, 43.5], [-9.41, 5.05, 43.43], [-2.34, 11.17, 42.15], [-2.08, 8.73, 42.15], [-4.47, 9.33, 42.13], [-9.26, 2.51, 40.85], [-9.38, 5.07, 40.86], [-2.17, 8.68, 39.51], [-10.68, 3.96, 39.24], [-4.89, 8.97, 39.14], [-3.36, 10.31, 37.92], [-9.59, 2.25, 37.92], [-8.05, 6.22, 53.45], [-8.22, -4.58, 53.44], [-4.87, -1.68, 53.33], [-6.6, -3.18, 52.25], [-6.33, 7.71, 52.21], [-8.29, -4.64, 50.9], [-7.69, 6.54, 50.66], [-5.34, -2.09, 50.42], [-9.07, 5.34, 49.16], [-7.0, -3.52, 49.14], [-5.21, 8.69, 47.86], [-5.39, -2.13, 47.84], [-7.33, 6.85, 47.83], [-9.04, 5.36, 46.55], [-6.98, -3.49, 46.48], [-5.42, -2.16, 45.22], [-8.35, -4.69, 44.99], [-7.76, 6.49, 44.77], [-6.2, 7.81, 43.5], [-4.14, -1.04, 43.43], [-5.85, -2.53, 42.15], [-7.79, 6.45, 42.17], [-7.97, -4.36, 42.16], [-6.19, 7.83, 40.88], [-4.12, -1.03, 40.84], [-7.82, 6.38, 39.53], [-5.42, -2.18, 39.22], [-8.34, -4.68, 39.25], [-6.9, -3.41, 37.82], [-6.5, 7.56, 37.85], [-2.77, 0.13, 53.45], [-5.15, 0.74, 53.44], [-1.79, 3.65, 53.33], [-3.53, 2.15, 52.25], [-1.06, 1.62, 52.21], [-5.22, 0.69, 50.9], [-2.41, 0.45, 50.66], [-2.27, 3.24, 50.42], [-3.8, -0.75, 49.16], [-3.93, 1.8, 49.14], [-8.72, -5.01, 47.86], [-2.32, 3.2, 47.84], [-2.06, 0.76, 47.83], [-3.77, -0.73, 46.55], [-3.9, 1.83, 46.48], [-2.34, 3.16, 45.22], [-5.27, 0.64, 44.99], [-2.49, 0.4, 44.77], [-0.93, 1.73, 43.5], [-1.07, 4.29, 43.43], [-2.78, 2.79, 42.17], [-2.52, 0.36, 42.15], [-4.91, 0.95, 42.12], [-0.93, 1.74, 40.86], [-1.04, 4.31, 40.87], [-2.58, 0.31, 39.5], [-2.34, 3.2, 39.25], [-5.31, 0.62, 39.14], [-3.76, 1.93, 37.92], [-1.22, 1.5, 37.86], [-8.49, -2.15, 53.45], [-2.07, 6.07, 53.44], [-7.5, 1.37, 53.33], [-9.24, -0.14, 52.25], [-6.77, -0.66, 52.21], [-2.14, 6.01, 50.9], [-8.13, -1.83, 50.66], [-7.98, 0.96, 50.42], [-9.51, -3.03, 49.16], [-9.64, -0.48, 49.14], [-5.65, 0.32, 47.86], [-8.03, 0.92, 47.84], [-7.77, -1.52, 47.83], [-9.48, -3.01, 46.55], [-9.61, -0.45, 46.48], [-8.05, 0.88, 45.22], [-2.2, 5.97, 44.99], [-8.2, -1.88, 44.77], [-6.64, -0.56, 43.5], [-6.78, 2.01, 43.43], [-8.48, 0.52, 42.15], [-8.23, -1.92, 42.16], [-1.82, 6.3, 42.16], [-6.63, -0.54, 40.85], [-6.74, 2.03, 40.85], [-8.3, -1.97, 39.52], [-8.05, 0.9, 39.24], [-2.21, 5.94, 39.21], [-9.52, -0.34, 37.88], [-6.95, -0.79, 37.92]], "relaxed_positions_A": [[-6.58, -3.8, 7.03], [-4.39, -2.53, 8.74], [-6.59, -1.26, 10.8], [-6.59, -3.8, 12.84], [-4.39, -2.54, 14.56], [-6.59, -1.27, 17.57], [-4.39, 0.0, 19.29], [-4.39, -2.54, 21.33], [-6.59, -1.27, 23.37], [-4.39, 0.0, 25.09], [-4.39, -2.54, 28.1], [-6.59, -1.27, 29.82], [-6.63, -3.8, 31.91], [-4.42, -2.56, 33.8], [-6.64, -1.23, 35.5], [-8.78, 0.0, 7.03], [-6.58, 1.27, 8.74], [-8.78, 2.54, 10.8], [-8.79, 0.0, 12.84], [-6.59, 1.27, 14.56], [-8.79, 2.54, 17.57], [-6.59, 3.8, 19.29], [-6.59, 1.27, 21.33], [-8.79, 2.54, 23.37], [-6.59, 3.8, 25.09], [-6.59, 1.27, 28.1], [-8.79, 2.54, 29.82], [-8.77, -0.03, 31.86], [-6.57, 1.29, 33.79], [-8.89, 2.58, 35.49], [-4.39, 0.0, 7.03], [-2.19, 1.27, 8.74], [-4.39, 2.54, 10.8], [-4.39, 0.0, 12.84], [-2.2, 1.27, 14.56], [-4.39, 2.54, 17.57], [-2.2, 3.8, 19.29], [-2.2, 1.27, 21.33], [-4.39, 2.54, 23.37], [-2.2, 3.8, 25.09], [-2.2, 1.27, 28.1], [-4.39, 2.54, 29.82], [-4.42, -0.06, 31.88], [-1.81, 1.26, 33.8], [-4.22, 2.46, 35.5], [-6.58, 3.81, 7.03], [-4.39, 5.08, 8.74], [-6.59, 6.34, 10.8], [-6.59, 3.8, 12.84], [-4.39, 5.07, 14.56], [-6.59, 6.34, 17.57], [-4.39, 7.61, 19.29], [-4.39, 5.07, 21.33], [-6.59, 6.34, 23.37], [-4.39, 7.61, 25.09], [-4.39, 5.07, 28.1], [-6.59, 6.34, 29.82], [-6.55, 3.87, 31.93], [-4.5, 5.05, 33.84], [-6.71, 6.22, 35.62], [-10.98, 3.81, 7.03], [-8.78, 5.08, 8.74], [-8.78, -5.07, 10.8], [-8.79, -7.61, 12.84], [-8.79, 5.07, 14.56], [-8.79, -5.07, 17.57], [-6.59, -3.8, 19.29], [-8.79, 5.07, 21.33], [-8.79, -5.07, 23.37], [-6.59, -3.8, 25.09], [-8.79, 5.07, 28.1], [-8.79, -5.07, 29.82], [-2.19, 11.27, 31.75], [-9.52, 5.24, 34.07], [-8.46, -4.63, 36.47], [-2.19, 3.81, 7.03], [-8.78, -2.53, 8.74], [-2.19, 6.34, 10.8], [-2.2, 3.8, 12.84], [-8.79, -2.54, 14.56], [-2.2, 6.34, 17.57], [-8.79, 0.0, 19.29], [-8.79, -2.54, 21.33], [-2.2, 6.34, 23.37], [-8.79, 0.0, 25.09], [-8.79, -2.54, 28.1], [-2.2, 6.34, 29.82], [-2.2, 3.81, 31.83], [-8.98, -2.56, 34.07], [-2.22, 6.31, 36.04], [-4.39, 7.61, 7.03], [-2.19, 8.88, 8.74], [-2.19, -1.26, 10.8], [-4.39, 7.61, 12.84], [-2.2, 8.88, 14.56], [-2.2, -1.27, 17.57], [0.0, 0.0, 19.29], [-2.2, 8.88, 21.33], [-2.2, -1.27, 23.37], [0.0, 0.0, 25.09], [-2.2, 8.88, 28.1], [-2.2, -1.27, 29.82], [-4.44, 7.58, 31.87], [-2.21, 8.7, 33.95], [-2.1, -1.22, 35.55], [-5.39, 3.22, 53.56], [-7.76, 3.83, 53.55], [-4.41, 6.73, 53.44], [-6.15, 5.23, 52.36], [-3.68, 4.7, 52.32], [-7.83, 3.77, 51.01], [-5.03, 3.53, 50.77], [-4.89, 6.32, 50.53], [-6.42, 2.34, 49.27], [-6.55, 4.88, 49.25], [-2.55, 5.68, 47.97], [-4.93, 6.28, 47.95], [-4.68, 3.84, 47.94], [-6.38, 2.36, 46.66], [-6.52, 4.92, 46.59], [-4.96, 6.25, 45.32], [-7.89, 3.72, 45.1], [-5.11, 3.48, 44.88], [-3.55, 4.81, 43.61], [-3.69, 7.37, 43.54], [-5.39, 5.89, 42.25], [-5.14, 3.44, 42.24], [-7.54, 4.03, 42.21], [-3.54, 4.83, 41.0], [-3.64, 7.4, 40.93], [-5.19, 3.44, 39.52], [-4.91, 6.28, 39.28], [-7.93, 3.73, 39.18], [-6.37, 5.04, 37.93], [-3.78, 4.61, 37.78], [-2.32, 8.54, 53.56], [-4.69, 9.15, 53.55], [-10.12, 4.45, 53.44], [-3.07, 10.56, 52.36], [-9.39, 2.42, 52.32], [-4.76, 9.1, 51.01], [-1.96, 8.86, 50.77], [-10.6, 4.04, 50.53], [-3.34, 7.66, 49.27], [-3.47, 10.21, 49.25], [-8.26, 3.4, 47.97], [-10.64, 4.0, 47.95], [-10.39, 1.56, 47.94], [-3.31, 7.68, 46.66], [-3.44, 10.24, 46.59], [-10.67, 3.96, 45.32], [-4.82, 9.05, 45.1], [-2.03, 8.81, 44.88], [-9.26, 2.53, 43.61], [-9.4, 5.09, 43.54], [-2.3, 11.23, 42.23], [-2.06, 8.78, 42.23], [-4.45, 9.36, 42.23], [-9.26, 2.54, 40.91], [-9.36, 5.12, 40.93], [-2.15, 8.73, 39.52], [-10.66, 3.99, 39.29], [-4.86, 9.01, 39.18], [-3.34, 10.38, 37.92], [-9.56, 2.3, 37.9], [-8.03, 6.26, 53.56], [-8.2, -4.54, 53.55], [-4.85, -1.64, 53.44], [-6.58, -3.14, 52.36], [-6.31, 7.75, 52.32], [-8.27, -4.6, 51.01], [-7.67, 6.57, 50.77], [-5.33, -2.05, 50.53], [-9.05, 5.38, 49.27], [-6.99, -3.49, 49.25], [-5.19, 8.72, 47.97], [-5.37, -2.09, 47.95], [-7.31, 6.89, 47.94], [-9.02, 5.4, 46.66], [-6.96, -3.45, 46.59], [-5.4, -2.12, 45.32], [-8.33, -4.65, 45.1], [-7.74, 6.53, 44.88], [-6.18, 7.85, 43.61], [-4.12, -1.0, 43.54], [-5.82, -2.47, 42.23], [-7.77, 6.49, 42.26], [-7.97, -4.34, 42.27], [-6.16, 7.88, 40.98], [-4.09, -0.98, 40.92], [-7.78, 6.46, 39.61], [-5.34, -2.1, 39.25], [-8.32, -4.63, 39.37], [-6.85, -3.35, 37.98], [-6.46, 7.6, 37.85], [-2.76, 0.17, 53.56], [-5.13, 0.78, 53.55], [-1.77, 3.69, 53.44], [-3.51, 2.19, 52.36], [-1.04, 1.66, 52.32], [-5.2, 0.73, 51.01], [-2.4, 0.49, 50.77], [-2.25, 3.28, 50.53], [-3.78, -0.71, 49.27], [-3.91, 1.84, 49.25], [-8.7, -4.97, 47.97], [-2.3, 3.24, 47.95], [-2.04, 0.8, 47.94], [-3.75, -0.69, 46.66], [-3.88, 1.87, 46.59], [-2.32, 3.2, 45.32], [-5.25, 0.68, 45.1], [-2.47, 0.44, 44.88], [-0.91, 1.77, 43.61], [-1.05, 4.33, 43.54], [-2.75, 2.85, 42.25], [-2.5, 0.4, 42.23], [-4.91, 0.98, 42.21], [-0.93, 1.77, 40.93], [-1.01, 4.36, 40.94], [-2.59, 0.35, 39.51], [-2.36, 3.26, 39.34], [-5.3, 0.67, 39.17], [-3.76, 2.02, 37.95], [-1.21, 1.56, 37.94], [-8.47, -2.11, 53.56], [-2.05, 6.11, 53.55], [-7.48, 1.41, 53.44], [-9.22, -0.1, 52.36], [-6.75, -0.62, 52.32], [-2.12, 6.05, 51.01], [-8.11, -1.8, 50.77], [-7.96, 1.0, 50.53], [-9.49, -2.99, 49.27], [-9.62, -0.44, 49.25], [-5.63, 0.35, 47.97], [-8.01, 0.95, 47.95], [-7.75, -1.48, 47.94], [-9.46, -2.97, 46.66], [-9.6, -0.41, 46.59], [-8.04, 0.92, 45.32], [-2.18, 6.0, 45.1], [-8.18, -1.84, 44.88], [-6.62, -0.52, 43.61], [-6.76, 2.04, 43.54], [-8.44, 0.58, 42.21], [-8.21, -1.87, 42.25], [-1.81, 6.33, 42.26], [-6.61, -0.49, 40.93], [-6.72, 2.09, 40.91], [-8.27, -1.91, 39.59], [-8.0, 0.98, 39.25], [-2.2, 5.97, 39.26], [-9.49, -0.3, 37.94], [-6.93, -0.75, 37.95]], "largest_force_eV_per_A": 0.074}, "notes_on_the_results": {"warnings": ["Spin–orbit coupling may close or invert Bi₂Te₃'s gap, so its edges may be out by a few tenths of an eV.", "The Fermi level has reached r²SCAN's own conduction band, whose carriers hold it back, so the barriers are less sure. The edges are read just behind the relaxed atoms.", "The comparison with measurements had no search of the whole zone, and took every spin–orbit shift from r²SCAN, so it doesn't test how the edges of Bi₂Te₃ are found here."], "why_null": "Values of electron_barrier_eV, hole_barrier_eV, interface_dipole_eV and other_endings that aren't known to be sound are left out."}, "run_times": ["structure search with the learned potential PET-MAD and D3 (255 atoms): 510 s on 16 vCPUs (AMD EPYC).", "r²SCAN+rVV10 potentials and edges of a bulk crystal in our DFT code (5 atoms): 7 s on 16 vCPUs (AMD EPYC).", "HSE06 band edges of a bulk crystal in our DFT code (5 atoms): 10 s on 16 vCPUs (AMD EPYC).", "r²SCAN+rVV10 relaxation of a slab in our DFT code, 7 runs (105 to 255 atoms): 91 to 3,752 s each on 16 vCPUs (AMD EPYC, Intel Xeon).", "r²SCAN+rVV10 single point of a slab in our DFT code, 7 runs (105 to 255 atoms): 51 to 605 s each on 16 vCPUs (AMD EPYC, Intel Xeon).", "HSE06 band edges of Bi₂Te₃, at listed points and over the zone, in our DFT code (5 atoms): 14 s on 16 vCPUs (AMD EPYC).", "HSE06 band edges of Bi₂Te₃ over the zone, without and with spin–orbit coupling, each started from r²SCAN, in our DFT code (5 atoms): 174 s on 16 vCPUs (Intel Xeon)."]}